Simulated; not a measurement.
{"what": "One F atom of 5 eV hits amorphous SiO₂ with 1.4 free OH per nm², along the normal, as an ion from a plasma would", "aimed_at": "a point 0.1 Å from the highest Si atom", "series": "Other records change one of the energy, the projectile, the angle, the aim and the surface.", "method": "Born–Oppenheimer dynamics on r²SCAN forces from plane-wave PAW DFT in VASP, at a cutoff of 400 eV, with the PAW files O_GW_new, Si_GW, H_GW and F_GW_new, the Γ point, Gaussian smearing of 0.08 eV and no dipole correction. Our script moved the atoms by velocity Verlet, with a varying time step. The slab was relaxed in r²SCAN, to forces of 0.12 eV/Å, and starts at rest, with no thermal or zero-point motion. The F arrives as a neutral atom with 5 eV far from the surface, and stands for an ion that has been neutralised on its way in. It starts spin-polarised, and the total spin is free to change. The atoms at the slab's back are on weak springs, with friction and a mass of at least 16 daltons, so that they take up the shock as a deep solid would. Atoms over 6.8 Å to the side of the first contact have a weaker friction, which takes up what would have spread sideways, unless the projectile has touched them or they're off their sites. Spin-polarised states are tried as atoms come loose. They're also tried every 70 steps while a bond is broken. From 373 fs on, up to 32 more trials come every four steps while a recoil of B, C, N, O, S, Se, Mo or W that has been torn from its bonds has no moment, or has come back with a high spin (when a lower one is tried), and up to 20 of them every ten steps while a bond is broken and there's no spin. A torn recoil counts as loose. If a trial's state is lower, and the atom or group that gains the moment is loose, that gets the difference back as motion, having been pulled back by too high a state. Otherwise the difference is lost. Whatever comes clear of the slab is taken out of the cell, and its energy is corrected for the rest of its way by calculating it and the slab apart. The run ends 60 fs after the last atom had 1 eV or was on its way out, or at a limit of time or steps. It goes on for up to 510 fs after the hardest collision while a halogen, or a projectile heavier than He, is driven in and most of the energy is potential, since it may then rebound. If a bond has changed, an atom other than H is over 2 Å from its place, or the slab has gained or lost an atom, it's then relaxed with its back held, which is a sudden quench.", "surface": "The slab was cut from a glass that the learned potential PET-MAD-S 1.6 quenched from the melt, and that r²SCAN+rVV10 relaxed to zero stress. Its lower part is held, and the cut bonds there are capped with H or OH. That potential chose which silanols to condense, and annealed the top, and r²SCAN+rVV10 then chose among several forms. This is one patch of 1.5 nm² of one glass, whose sites differ from each other and from other patches'. It has strained small rings, and hollows about 5 Å deep. Its two silanols are a vicinal pair, with no hydrogen bond. One top Si is strongly flattened, and may be unusually reactive. For this impact it was repeated sideways, to 2 times the area. The cell is Si₅₈O₁₁₆H₁₆, over 290 Å², and 10.0 Å thick. Here only 38 atoms count as its back, and the rest are free.", "known_errors": "This is one trajectory, and no yield or mean. The first collision changes smoothly with the aim and the energy, but what leaves and what damage stays can change wholly with a shift of a few tenths of an Å, as a real surface's vibrations would bring. The surface is undamaged, where one under a plasma is soon disordered. The electrons stay in their ground state, so an ion's neutralisation energy and any heating of the electrons are left out. Along the part of its path that lies no more than 1 Å outside the slab, Lindhard and Scharff's formula puts the projectile's loss to them at 0.3 eV (5% of its energy), which is only a rough guide for so slow an atom, and ignores the slab's gap, which should lessen it. The usual cells' sizes and frictions were tested with the learned potential NEP89 and a ZBL repulsion, on 780 impacts of Ar at 25 to 75 eV on 13 surfaces, against cells of about 800 to 1,500 atoms, which for the amorphous ones were wider but no deeper. The projectile's fate was the same in 97%, and the energy that it kept differed by a mean 0.4% of the impact's. Where either cell lost an atom off its top, both lost as many in about 70%. The counts of broken bonds differed by 28% of their mean. This sort of impact hasn't been checked against measurements.", "doubts": ["Some of these results are doubtful; see the notes after them."], "depths": "Depths count down from the host's top, which is the highest atom of its own elements in the slab at rest, outside any loose molecule, and are negative above that. Bonds are judged by distance.", "first_atoms_near_the_line_of_flight_in_r²SCAN": [{"atom": "O", "depth_Å": 0.0, "off_the_line_by_Å": 1.28, "bonded_to": "1 Si and 1 H", "its_shortest_bond_Å": 0.97, "Bader_charge_e": -1.51}, {"atom": "H", "depth_Å": -0.15, "off_the_line_by_Å": 1.96, "bonded_to": "1 O", "its_shortest_bond_Å": 0.97, "Bader_charge_e": 0.72}, {"atom": "Si", "depth_Å": 0.97, "off_the_line_by_Å": 0.1, "bonded_to": "4 O", "its_shortest_bond_Å": 1.62, "Bader_charge_e": 3.21}, {"atom": "O", "depth_Å": 0.55, "off_the_line_by_Å": 1.53, "bonded_to": "2 Si", "its_shortest_bond_Å": 1.66, "Bader_charge_e": -1.6}], "outcome_in_r²SCAN": "The F stays, and once relaxed lies 0.4 Å beneath the host's top, bonded to 1 Si (1.58 Å). Knocked off the top: OH. Once relaxed, atoms of the slab that have moved by over 1 Å: 1 H (it began 0.5 Å beneath the host's top). The furthest move is 1.37 Å. Bonds between its remaining atoms that are broken: none. New ones: none.", "the_trajectory_in_r²SCAN": {"fs": 418, "steps": 286, "the_projectile's_greatest_depth_Å": 0.84, "its_closest_approaches_Å": {"H": 1.89, "O": 1.65, "Si": 1.43}, "what_came_clear": [{"what": "OH", "through": "the top", "clear_after_fs": 358, "from_depths_Å": [-0.2, 0.0], "kinetic_energy_far_away_eV": 0.31, "degrees_from_the_normal": 27, "cost_of_the_rest_of_its_way_when_taken_out_eV": 0.01, "kinetic_energy_of_spinning_and_vibrating_then_eV": 0.01}], "greatest_kinetic_energy_of_one_of_the_slab's_atoms_eV": {"O": {"in_the_trajectory": 1.66, "from_a_head-on_collision_of_two_free_atoms": 4.96}, "Si": {"in_the_trajectory": 0.74, "from_a_head-on_collision_of_two_free_atoms": 4.81}, "H": {"in_the_trajectory": 0.26, "from_a_head-on_collision_of_two_free_atoms": 0.96}}, "where_the_energy_is_at_the_end_eV": {"the_motion_of_all_that_left": 0.32, "the_motion_of_all_that_stayed": 1.98, "potential_energy": 0.33, "taken_up_by_friction": 2.57, "lost_in_changes_of_electronic_state": 0.0, "lost_by_the_total's_error": -0.21}, "some_steps": {"columns": ["fs", "the projectile's depth, Å", "its kinetic energy, eV", "its nearest atom, Å", "the slab's kinetic energy, eV", "the potential energy, eV"], "rows": [[1.3, -2.56, 5.12, "O 2.87", 0.0, -0.12], [9.9, -1.93, 5.33, "O 2.31", 0.02, -0.35], [18.5, -1.3, 5.12, "O 1.82", 0.07, -0.2], [28.0, -0.7, 2.95, "Si 1.66", 1.15, 0.89], [34.0, -0.47, 0.97, "Si 1.43", 2.14, 1.88], [47.5, -0.63, 0.85, "Si 1.79", 2.66, 1.46], [85.0, -0.6, 0.09, "Si 1.49", 2.71, 2.14], [125.5, -0.43, 0.58, "Si 1.61", 2.5, 1.77], [184.7, 0.1, 0.37, "Si 1.57", 2.74, 1.44], [263.8, 0.71, 0.02, "Si 1.50", 3.11, 0.73], [304.3, 0.84, 0.02, "Si 1.49", 2.56, 0.93], [385.3, 0.8, 0.02, "Si 1.59", 2.11, 0.44]]}}, "the_hardest_collision": {"about": "The step with the greatest force on the projectile, before anything had left. Its potential energy counts from the slab at rest and the projectile far away, and is a single point in each method on r²SCAN's structures.", "fs": 34.0, "depth_Å": -0.47, "nearest_atom": "Si", "distance_Å": 1.43, "r²SCAN_force_eV_per_Å": 14.2, "the_projectile's_kinetic_energy_eV": 0.97, "potential_energy_eV": {"r²SCAN": 1.88, "r²SCAN+rVV10": 1.81, "PBEsol": 1.46, "RPBE": 2.35}, "the_methods'_spread": "0.89 eV, which is 18% of the impact's energy"}, "afterwards": {"about": "The slab was relaxed in r²SCAN to forces of 0.06 eV/Å, which can leave a few tenths of an eV of strain. The lasting energy is that of this slab, and of each atom or group that was taken out, relaxed and at rest, over the untouched slab's and the free projectile's. The other methods' are single points on r²SCAN's structures.", "lasting_energy_eV (negative is downhill)": {"r²SCAN": -1.21, "r²SCAN+rVV10": -1.2, "PBEsol": -1.16, "RPBE": -1.1}, "methods_on_its_sign": "they agree", "starting_places_with_no_like_atom_within_1_Å": "1 O and 2 H", "the_projectile's_place": "0.52 -1.22 -0.38", "the_furthest_moves_of_over_1_Å": ["H from -4.22 1.28 -0.50 to -5.03 0.29 -0.02"]}, "starting_structure": {"about": "36 atoms at and beneath the first contact, relaxed in r²SCAN. All places are in Cartesian Å, with x and y from the aim, and z from the host's top. The line of flight crosses x = y = 0 at z = -0.97.", "cell": [[11.864, 12.041, 0.0], [-12.232, 12.041, 0.0], [0.0, 0.0, 24.0]], "r²SCAN_gap_on_these_k-points_eV": 5.86, "atoms": ["H 0.15 -1.95 0.15", "O 0.62 -1.12 0.00", "O -4.28 0.32 -0.36", "H -4.22 1.28 -0.50", "O 0.68 1.37 -0.55", "O -3.68 -2.16 -0.64", "O -2.69 -4.56 -0.69", "O -1.71 -0.21 -0.81", "Si -0.09 -0.03 -0.97", "O 3.04 3.17 -1.00", "Si -3.26 -0.65 -1.16", "Si -3.99 -3.67 -1.21", "Si 1.74 2.24 -1.49", "O -1.26 5.05 -1.60", "O 0.74 3.30 -2.20", "O 2.42 1.05 -2.39", "O 0.22 -0.27 -2.58", "O -1.36 -4.80 -2.70", "Si -0.22 4.47 -2.77", "O -3.43 -0.49 -2.79", "O -4.22 -3.36 -2.79", "Si 1.68 -0.12 -3.28", "O 2.29 -1.66 -3.39", "O 2.58 -4.38 -3.60", "Si -3.84 0.62 -3.90", "O -1.13 3.86 -3.97", "O -2.63 1.71 -3.98", "Si -1.08 -4.12 -4.14", "O 0.27 -3.23 -4.16", "Si 1.88 -3.02 -4.22", "O 4.42 0.78 -4.38", "Si -2.53 3.24 -4.48", "O -2.35 -3.16 -4.55", "O 1.80 0.52 -4.79", "O -4.03 0.06 -5.41", "Si 3.24 0.75 -5.52"]}, "notes_on_the_results": {"doubts": ["The total energy rose by up to 0.21 eV (4% of the impact's energy)."]}, "run_times": ["r²SCAN relaxation in VASP, 2 runs (190 atoms): 3,736 to 6,048 s each on 32 vCPUs (Intel Xeon).", "single points of a free atom or molecule in VASP, in several spin states (r²SCAN), 2 runs (1 to 2 atoms): 80 to 115 s each on 16 vCPUs (AMD EPYC).", "a leg of a r²SCAN trajectory in VASP, 12 runs (191 atoms): 6,706 to 8,413 s each on 32 vCPUs (AMD EPYC, Intel Xeon).", "r²SCAN relaxation in VASP, after an impact (189 atoms): 5,417 s on 32 vCPUs (AMD EPYC).", "single points in VASP (r²SCAN, r²SCAN+rVV10, PBEsol, RPBE), 3 runs (189 to 191 atoms): 674 to 1,768 s each on 32 vCPUs (AMD EPYC, Intel Xeon).", "single points of a free atom or molecule in VASP, in several spin states (r²SCAN, r²SCAN+rVV10, PBEsol, RPBE), 2 runs (1 to 2 atoms): 117 to 267 s each on 16 vCPUs (AMD EPYC).", "r²SCAN relaxation in VASP, after an impact (2 atoms): 63 s on 4 vCPUs (Intel Xeon).", "r²SCAN single point in VASP, with Bader's charges by critic2 (190 atoms): 335 s on 32 vCPUs (AMD EPYC)."]}